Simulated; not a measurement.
{"material": "P6₃/mmc MoS₂(0001) on Pna2₁ CdP₂(100)", "family": "junctions of semiconductors and insulators", "design": {"substrate": "CdP2", "film": "MoS2", "fit": 1}, "method": "One abrupt interface between two stoichiometric slabs in vacuum, at 0 K, with the film strained to the substrate. Indices are on the axes of each space group's standard setting. Each crystal was relaxed beforehand in r²SCAN+rVV10 in VASP. The learned potential PET-MAD ranked its faces and endings, and with D3 chose the arrangement, and but for magnetic metals and some other magnets set the film's thinning and inner displacements and each slab's far face, which DFT holds as they are. r²SCAN+rVV10 in our DFT code (PAW, 480 eV, dipole correction) relaxed up to 6 Å on each side of the interface, and the same atoms of each slab alone, for up to three pairs of endings. The values are those of the pair with the highest work of separation less the cost of its two cuts, which is the potential's less what the bare slabs gain in DFT. Band edges are those of the unstrained bulk crystals in HSE06, plus any spin–orbit shift from r²SCAN in VASP, lined up by the atoms' potentials in each slab's middle, and followed to the interface along any field there.", "check_against_measurements": {"summary": "The valence offsets were compared with published measurements on 103 pairs, whatever face was measured, and the conduction offsets on 40, many of them derived from measured gaps. They were 0.91 and 0.93 eV off (root mean square). Half of the valence offsets were within 0.38 eV, but 19 missed by over 1 eV, and the worst by 3.9 eV. Sorted afterwards, those with a face that is said to be made neutral by a partly filled plane, or with a warning of a field, did no better than predicting no change, and those with a gap of over 6 eV were about 1.2 eV off. The work and the dipole are unchecked. About a fifth of the library was added after this comparison: most of its magnets, ordered alloys and semimetals, every crystal of over 24 atoms, and those with Pr, Nd or a noble gas.", "properties": {"valence offset": {"bar": "missed, with a mean error in a change of 0.92 eV, against a bar of 0.35 and 1.76 for predicting no change", "least_change_taken_as_resolved": "0.95 eV"}, "conduction offset": {"bar": "missed, with a mean error in a change of 0.70 eV, against a bar of 0.35 and 1.42 for predicting no change", "least_change_taken_as_resolved": "0.95 eV"}}}, "warnings": ["Nothing tests how far the two crystals would react in time, or whether this interface could be grown. Other faces, endings or oxygen contents can give very different values."], "substrate": {"formula": "CdP2", "space_group": "Pna2_1", "lattice_lengths_A": [9.919, 5.402, 5.17], "face": "(100)", "cells_in_the_ending": 1, "outer_planes_before_relaxing": "Cd, P at 0.3 Å, P₂ at 1.5 Å, P at 2.7 Å", "on_the_relaxed_bare_face": "each element's outermost atom lies at a depth of 0.0 Å for P and 0.3 Å for Cd", "hse06_gap_eV": 2.12, "r2scan_rvv10_gap_without_spin_orbit_coupling_eV": 1.6, "spin_orbit_coupling_included": true, "bare_ionisation_energy_eV": 5.06, "bare_electron_affinity_eV": 2.94}, "film": {"formula": "MoS2", "space_group": "P6_3/mmc", "lattice_lengths_A": [3.175, 3.175, 12.402], "face": "(0001)", "cells_in_the_ending": 1, "outer_planes_before_relaxing": "S, Mo at 1.6 Å", "on_the_relaxed_bare_face": "each element's outermost atom lies at a depth of 0.0 Å for S and 1.6 Å for Mo", "note": "The lattice lengths are the unstrained crystal's, and the bare levels the strained film's.", "hse06_gap_eV": 1.45, "r2scan_rvv10_gap_without_spin_orbit_coupling_eV": 1.01, "spin_orbit_coupling_included": true, "bare_ionisation_energy_eV": 5.63, "bare_electron_affinity_eV": 4.19}, "fit": "10 cells of MoS₂(0001) on 3 of CdP₂(100), with [1-100] along [010], in 83.8 Å² and 192 atoms; the film is strained by −1.8% and −2.3% in the plane and +1.5% along its normal", "values": {"valence_offset_eV": -0.51, "conduction_offset_eV": -1.18, "work_of_separation_J_per_m2": 0.38, "shortest_distance_across_A": 2.86, "interface_dipole_eV": 0.06, "alignment": "staggered (type II), with the lower conduction edge in MoS₂ and the higher valence edge in CdP₂"}, "standard_errors": {}, "definitions": {"valence_offset_eV": "The film's valence edge less the substrate's.", "conduction_offset_eV": "The film's conduction edge less the substrate's.", "work_of_separation_J_per_m2": "The energy to part the interface into two relaxed slabs, with the film still strained.", "shortest_distance_across_A": "The shortest distance between an atom of the substrate and one of the film.", "interface_dipole_eV": "How far joining raises the film's levels against the substrate's, from where a common vacuum level puts them."}, "search": ["the learned potential PET-MAD, with D3's dispersion, relaxed 32 placings, and has a work of separation of 0.50 J/m² for this one", "CdP₂ ends, before relaxing and in one cell of its face, in Cd, P at 0.3 Å, P₂ at 1.5 Å, P at 2.7 Å", "MoS₂ ends, before relaxing and in one cell of its face, in S, Mo at 1.6 Å"], "other_endings": [], "bonding": "shortest distance across 2.86 Å (S–Cd, the film's atom first); contacts within 1.17 times their covalent radii and 0.7 Å of both atoms' shortest: S–Cd 1.2 per nm² at 2.86 Å", "structure": {"cell_A": [[0.0, 5.402, 0.0], [-15.51, 0.0, 0.0], [0.0, 0.0, 56.0]], "symbols": "Cd P P P P Cd Cd P P P P Cd Cd P P P P Cd Cd P P P P Cd Cd P P P P Cd Cd P P P P Cd Cd P P P P Cd Cd P P P P Cd Cd P P P P Cd Cd P P P P Cd Cd P P P P Cd Cd P P P P Cd S Mo S S Mo S S Mo S S Mo S S Mo S S Mo S S Mo S S Mo S S Mo S S Mo S S Mo S S Mo S S Mo S S Mo S S Mo S S Mo S S Mo S S Mo S S Mo S S Mo S S Mo S S Mo S S Mo S S Mo S S Mo S S Mo S S Mo S S Mo S S Mo S S Mo S S Mo S S Mo S S Mo S S Mo S S Mo S S Mo S S Mo S S Mo S S Mo S S Mo S", "substrate_atoms": 72, "positions_from_the_learned_potential_A": [[-7.55, 0.64, 7.23], [-5.82, 2.5, 6.95], [-6.93, 3.84, 8.24], [-9.63, 1.5, 8.39], [-8.55, 3.02, 9.5], [-10.33, 4.85, 9.84], [-7.75, 2.16, 11.73], [-5.96, 0.32, 12.07], [-6.98, 4.18, 13.19], [-9.57, 1.23, 13.32], [-8.55, 5.08, 14.44], [-10.34, 3.24, 14.77], [-7.75, 0.54, 16.69], [-5.96, 2.38, 17.03], [-6.98, 3.93, 18.15], [-9.57, 1.48, 18.27], [-8.55, 3.02, 19.4], [-10.34, 4.86, 19.73], [-7.76, 2.14, 21.62], [-5.98, 0.33, 21.92], [-7.0, 4.18, 23.0], [-9.51, 1.16, 23.23], [-8.39, 5.13, 24.39], [-10.19, 3.29, 24.51], [-2.38, 0.64, 7.23], [-0.65, 2.5, 6.95], [-1.76, 3.84, 8.24], [-4.46, 1.5, 8.39], [-3.38, 3.02, 9.5], [-5.16, 4.85, 9.84], [-2.58, 2.16, 11.73], [-0.79, 0.32, 12.07], [-1.81, 4.18, 13.19], [-4.4, 1.23, 13.32], [-3.38, 5.08, 14.44], [-5.17, 3.24, 14.77], [-2.58, 0.54, 16.69], [-0.79, 2.38, 17.03], [-1.81, 3.93, 18.15], [-4.4, 1.48, 18.27], [-3.38, 3.02, 19.4], [-5.17, 4.86, 19.73], [-2.55, 2.16, 21.63], [-0.79, 0.33, 21.97], [-1.84, 4.19, 23.07], [-4.36, 1.17, 23.18], [-3.31, 5.15, 24.39], [-5.07, 3.28, 24.44], [-12.72, 0.64, 7.23], [-10.99, 2.5, 6.95], [-12.1, 3.84, 8.24], [-14.8, 1.5, 8.39], [-13.72, 3.02, 9.5], [-15.5, 4.85, 9.84], [-12.92, 2.16, 11.73], [-11.13, 0.32, 12.07], [-12.15, 4.18, 13.19], [-14.74, 1.23, 13.32], [-13.72, 5.08, 14.44], [-15.51, 3.24, 14.77], [-12.92, 0.54, 16.69], [-11.13, 2.38, 17.03], [-12.15, 3.93, 18.15], [-14.74, 1.48, 18.27], [-13.72, 3.02, 19.4], [-15.51, 4.86, 19.73], [-12.92, 2.17, 21.67], [-11.14, 0.32, 21.98], [-12.17, 4.19, 23.11], [-14.7, 1.18, 23.25], [-13.62, 5.16, 24.46], [-15.42, 3.3, 24.53], [-0.76, 1.68, 49.05], [-14.72, 0.78, 47.48], [-0.76, 1.68, 45.9], [-14.71, 0.78, 42.86], [-0.75, 1.68, 41.28], [-14.71, 0.78, 39.71], [-0.75, 1.68, 36.57], [-14.71, 0.78, 34.99], [-0.75, 1.68, 33.42], [-14.72, 0.76, 30.42], [-0.76, 1.67, 28.85], [-14.72, 0.77, 27.27], [-3.86, 1.68, 49.05], [-2.31, 0.78, 47.48], [-3.86, 1.68, 45.9], [-2.3, 0.78, 42.86], [-3.86, 1.68, 41.28], [-2.3, 0.78, 39.71], [-3.86, 1.68, 36.57], [-2.3, 0.78, 34.99], [-3.86, 1.68, 33.42], [-2.31, 0.76, 30.41], [-3.86, 1.65, 28.83], [-2.29, 0.78, 27.27], [-2.31, 4.38, 49.05], [-0.76, 3.48, 47.48], [-2.31, 4.38, 45.9], [-0.75, 3.48, 42.86], [-2.3, 4.38, 41.28], [-0.75, 3.48, 39.71], [-2.3, 4.38, 36.57], [-0.75, 3.48, 34.99], [-2.3, 4.38, 33.42], [-0.77, 3.47, 30.41], [-2.31, 4.37, 28.82], [-0.74, 3.45, 27.25], [-6.96, 1.68, 49.05], [-5.41, 0.78, 47.48], [-6.96, 1.68, 45.9], [-5.41, 0.78, 42.86], [-6.96, 1.68, 41.28], [-5.41, 0.78, 39.71], [-6.96, 1.68, 36.57], [-5.41, 0.78, 34.99], [-6.96, 1.68, 33.42], [-5.42, 0.76, 30.4], [-6.96, 1.67, 28.83], [-5.41, 0.76, 27.24], [-5.41, 4.38, 49.05], [-3.86, 3.48, 47.48], [-5.41, 4.38, 45.9], [-3.86, 3.48, 42.86], [-5.41, 4.38, 41.28], [-3.86, 3.48, 39.71], [-5.41, 4.38, 36.57], [-3.86, 3.48, 34.99], [-5.41, 4.38, 33.42], [-3.86, 3.46, 30.4], [-5.42, 4.36, 28.82], [-3.87, 3.44, 27.26], [-10.07, 1.68, 49.05], [-8.52, 0.78, 47.48], [-10.07, 1.68, 45.9], [-8.51, 0.78, 42.86], [-10.06, 1.68, 41.28], [-8.51, 0.78, 39.71], [-10.06, 1.68, 36.57], [-8.51, 0.78, 34.99], [-10.06, 1.68, 33.42], [-8.51, 0.76, 30.41], [-10.08, 1.66, 28.86], [-8.53, 0.79, 27.28], [-8.51, 4.38, 49.05], [-6.96, 3.48, 47.48], [-8.52, 4.38, 45.9], [-6.96, 3.48, 42.86], [-8.51, 4.38, 41.28], [-6.96, 3.48, 39.71], [-8.51, 4.38, 36.57], [-6.96, 3.48, 34.99], [-8.51, 4.38, 33.42], [-6.96, 3.47, 30.4], [-8.51, 4.37, 28.82], [-6.96, 3.46, 27.23], [-13.17, 1.68, 49.05], [-11.62, 0.78, 47.48], [-13.17, 1.68, 45.9], [-11.61, 0.78, 42.86], [-13.16, 1.68, 41.28], [-11.61, 0.78, 39.71], [-13.16, 1.68, 36.57], [-11.61, 0.78, 34.99], [-13.16, 1.68, 33.42], [-11.62, 0.76, 30.43], [-13.17, 1.66, 28.85], [-11.62, 0.76, 27.27], [-11.62, 4.38, 49.05], [-10.07, 3.48, 47.48], [-11.62, 4.38, 45.9], [-10.06, 3.48, 42.86], [-11.61, 4.38, 41.28], [-10.06, 3.48, 39.71], [-11.61, 4.38, 36.57], [-10.06, 3.48, 34.99], [-11.61, 4.38, 33.42], [-10.06, 3.47, 30.41], [-11.63, 4.37, 28.84], [-10.08, 3.45, 27.28], [-14.72, 4.38, 49.05], [-13.17, 3.48, 47.48], [-14.72, 4.38, 45.9], [-13.16, 3.48, 42.86], [-14.71, 4.38, 41.28], [-13.16, 3.48, 39.71], [-14.71, 4.38, 36.57], [-13.16, 3.48, 34.99], [-14.71, 4.38, 33.42], [-13.17, 3.46, 30.42], [-14.71, 4.37, 28.83], [-13.16, 3.45, 27.27]], "relaxed_positions_A": [[-7.55, 0.64, 7.23], [-5.82, 2.5, 6.95], [-6.93, 3.84, 8.24], [-9.63, 1.5, 8.39], [-8.55, 3.02, 9.5], [-10.33, 4.85, 9.84], [-7.75, 2.16, 11.73], [-5.96, 0.32, 12.07], [-6.98, 4.18, 13.19], [-9.57, 1.23, 13.32], [-8.55, 5.08, 14.44], [-10.34, 3.24, 14.77], [-7.75, 0.54, 16.69], [-5.96, 2.38, 17.03], [-6.98, 3.93, 18.15], [-9.57, 1.48, 18.27], [-8.55, 3.02, 19.4], [-10.34, 4.86, 19.73], [-7.78, 2.13, 21.63], [-5.98, 0.32, 21.93], [-7.04, 4.17, 23.02], [-9.54, 1.18, 23.25], [-8.38, 5.17, 24.43], [-10.17, 3.32, 24.46], [-2.38, 0.64, 7.23], [-0.65, 2.5, 6.95], [-1.76, 3.84, 8.24], [-4.46, 1.5, 8.39], [-3.38, 3.02, 9.5], [-5.16, 4.85, 9.84], [-2.58, 2.16, 11.73], [-0.79, 0.32, 12.07], [-1.81, 4.18, 13.19], [-4.4, 1.23, 13.32], [-3.38, 5.08, 14.44], [-5.17, 3.24, 14.77], [-2.58, 0.54, 16.69], [-0.79, 2.38, 17.03], [-1.81, 3.93, 18.15], [-4.4, 1.48, 18.27], [-3.38, 3.02, 19.4], [-5.17, 4.86, 19.73], [-2.56, 2.15, 21.63], [-0.79, 0.32, 21.99], [-1.87, 4.2, 23.09], [-4.39, 1.18, 23.19], [-3.31, 5.2, 24.43], [-5.05, 3.31, 24.37], [-12.72, 0.64, 7.23], [-10.99, 2.5, 6.95], [-12.1, 3.84, 8.24], [-14.8, 1.5, 8.39], [-13.72, 3.02, 9.5], [-15.5, 4.85, 9.84], [-12.92, 2.16, 11.73], [-11.13, 0.32, 12.07], [-12.15, 4.18, 13.19], [-14.74, 1.23, 13.32], [-13.72, 5.08, 14.44], [-15.51, 3.24, 14.77], [-12.92, 0.54, 16.69], [-11.13, 2.38, 17.03], [-12.15, 3.93, 18.15], [-14.74, 1.48, 18.27], [-13.72, 3.02, 19.4], [-15.51, 4.86, 19.73], [-12.92, 2.16, 21.66], [-11.14, 0.31, 22.0], [-12.2, 4.19, 23.14], [-14.72, 1.2, 23.27], [-13.61, 5.21, 24.51], [-15.39, 3.34, 24.47], [-0.77, 1.67, 49.21], [-14.73, 0.77, 47.63], [-0.77, 1.67, 46.06], [-14.72, 0.77, 43.02], [-0.76, 1.67, 41.44], [-14.72, 0.77, 39.87], [-0.76, 1.67, 36.72], [-14.72, 0.77, 35.15], [-0.76, 1.67, 33.57], [-14.72, 0.76, 30.47], [-0.76, 1.67, 28.9], [-14.73, 0.78, 27.31], [-3.87, 1.67, 49.21], [-2.32, 0.77, 47.63], [-3.87, 1.67, 46.06], [-2.31, 0.77, 43.02], [-3.86, 1.67, 41.44], [-2.31, 0.77, 39.87], [-3.86, 1.67, 36.72], [-2.31, 0.77, 35.15], [-3.86, 1.67, 33.57], [-2.32, 0.76, 30.46], [-3.86, 1.66, 28.87], [-2.29, 0.78, 27.31], [-2.32, 4.37, 49.21], [-0.77, 3.47, 47.63], [-2.32, 4.37, 46.06], [-0.76, 3.47, 43.02], [-2.31, 4.37, 41.44], [-0.76, 3.47, 39.87], [-2.31, 4.37, 36.72], [-0.76, 3.47, 35.15], [-2.31, 4.37, 33.57], [-0.76, 3.48, 30.45], [-2.31, 4.37, 28.87], [-0.75, 3.46, 27.29], [-6.97, 1.67, 49.21], [-5.42, 0.77, 47.63], [-6.97, 1.67, 46.06], [-5.41, 0.77, 43.02], [-6.96, 1.67, 41.44], [-5.41, 0.77, 39.87], [-6.96, 1.67, 36.72], [-5.41, 0.77, 35.15], [-6.97, 1.67, 33.57], [-5.42, 0.76, 30.44], [-6.97, 1.67, 28.87], [-5.41, 0.77, 27.27], [-5.42, 4.37, 49.21], [-3.87, 3.47, 47.63], [-5.42, 4.37, 46.06], [-3.86, 3.47, 43.02], [-5.41, 4.37, 41.44], [-3.86, 3.47, 39.87], [-5.41, 4.37, 36.72], [-3.86, 3.47, 35.15], [-5.41, 4.37, 33.57], [-3.87, 3.47, 30.44], [-5.42, 4.37, 28.86], [-3.86, 3.45, 27.3], [-10.07, 1.67, 49.21], [-8.52, 0.77, 47.63], [-10.07, 1.67, 46.06], [-8.52, 0.77, 43.02], [-10.07, 1.67, 41.44], [-8.52, 0.77, 39.87], [-10.07, 1.67, 36.72], [-8.52, 0.77, 35.15], [-10.07, 1.67, 33.57], [-8.51, 0.76, 30.46], [-10.07, 1.67, 28.9], [-8.54, 0.79, 27.32], [-8.52, 4.37, 49.21], [-6.97, 3.47, 47.63], [-8.52, 4.37, 46.06], [-6.96, 3.47, 43.02], [-8.52, 4.37, 41.44], [-6.96, 3.47, 39.87], [-8.52, 4.37, 36.72], [-6.97, 3.47, 35.15], [-8.52, 4.37, 33.57], [-6.96, 3.47, 30.44], [-8.51, 4.38, 28.87], [-6.97, 3.47, 27.27], [-13.18, 1.67, 49.21], [-11.63, 0.77, 47.63], [-13.18, 1.67, 46.06], [-11.62, 0.77, 43.02], [-13.17, 1.67, 41.44], [-11.62, 0.77, 39.87], [-13.17, 1.67, 36.72], [-11.62, 0.77, 35.15], [-13.17, 1.67, 33.57], [-11.62, 0.76, 30.47], [-13.17, 1.67, 28.89], [-11.62, 0.77, 27.3], [-11.62, 4.37, 49.21], [-10.07, 3.47, 47.63], [-11.63, 4.37, 46.06], [-10.07, 3.47, 43.02], [-11.62, 4.37, 41.44], [-10.07, 3.47, 39.87], [-11.62, 4.37, 36.72], [-10.07, 3.47, 35.15], [-11.62, 4.37, 33.57], [-10.06, 3.48, 30.46], [-11.62, 4.38, 28.88], [-10.08, 3.46, 27.31], [-14.73, 4.37, 49.21], [-13.18, 3.47, 47.63], [-14.73, 4.37, 46.06], [-13.17, 3.47, 43.02], [-14.72, 4.37, 41.44], [-13.17, 3.47, 39.87], [-14.72, 4.37, 36.72], [-13.17, 3.47, 35.15], [-14.72, 4.37, 33.57], [-13.17, 3.47, 30.46], [-14.72, 4.37, 28.87], [-13.16, 3.46, 27.31]], "largest_force_eV_per_A": 0.062}, "run_times": ["structure search with the learned potential PET-MAD and D3 (192 atoms): 227 s on 16 vCPUs (AMD EPYC).", "r²SCAN+rVV10 potentials and edges of a bulk crystal in our DFT code, 2 runs (6 to 12 atoms): 5 to 7 s each on 16 vCPUs (AMD EPYC, Intel Xeon).", "HSE06 band edges of a bulk crystal in our DFT code, 2 runs (6 to 12 atoms): 6 to 13 s each on 16 vCPUs (AMD EPYC).", "r²SCAN+rVV10 relaxation of a slab in our DFT code, 3 runs (72 to 192 atoms): 52 to 663 s each on 16 vCPUs (AMD EPYC).", "r²SCAN+rVV10 single point of a slab in our DFT code, 3 runs (72 to 192 atoms): 41 to 210 s each on 16 vCPUs (AMD EPYC)."]}